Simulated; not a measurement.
{"what": "One F atom of 5 eV hits a rearranged form of amorphous SiO₂ with F, along the normal, as an ion from a plasma would", "aimed_at": "a point 0.1 Å from the highest Si atom", "series": "Other records change one of the energy, the projectile, the angle, the aim and the surface.", "method": "Born–Oppenheimer dynamics on r²SCAN forces from plane-wave PAW DFT in VASP, at a cutoff of 400 eV, with the PAW files O_GW_new, Si_GW, H_GW and F_GW_new, the Γ point, Gaussian smearing of 0.08 eV and no dipole correction. Our script moved the atoms by velocity Verlet, with a varying time step. The slab was relaxed in r²SCAN, to forces of 0.12 eV/Å, and starts at rest, with no thermal or zero-point motion. The F arrives as a neutral atom with 5 eV far from the surface, and stands for an ion that has been neutralised on its way in. It starts spin-polarised, and the total spin is free to change. The atoms at the slab's back are on weak springs, with friction and a mass of at least 16 daltons, so that they take up the shock as a deep solid would. Atoms over 6.8 Å to the side of the first contact have a weaker friction, which takes up what would have spread sideways, unless the projectile has touched them or they're off their sites. Spin-polarised states are tried as atoms come loose. They're also tried every 70 steps while a bond is broken. If a trial's state is lower, and the atom or group that gains the moment is loose, that gets the difference back as motion, having been pulled back by too high a state. Otherwise the difference is lost. Whatever comes clear of the slab is taken out of the cell, and its energy is corrected for the rest of its way by calculating it and the slab apart. The run ends 60 fs after the last atom had 1 eV or was on its way out, or at a limit of time or steps. It goes on for up to 510 fs after the hardest collision while a halogen, or a projectile heavier than He, is driven in and most of the energy is potential, since it may then rebound. If a bond has changed, an atom other than H is over 2 Å from its place, or the slab has gained or lost an atom, it's then relaxed with its back held, which is a sudden quench.", "surface": "The slab was cut from a glass that the learned potential PET-MAD-S 1.6 quenched from the melt, and that r²SCAN+rVV10 relaxed to zero stress. Its lower part is held, and the cut bonds there are capped with H or OH. That potential chose which silanols to condense, and annealed the top, and r²SCAN+rVV10 then chose among several forms. F took the place of every silanol's OH, and one Si bears two. This is one patch of 1.5 nm² of one glass, whose sites differ from each other and from other patches'. It has strained small rings, and hollows about 5 Å deep. Its highest filled level lies at its back. All that, and any count in its name, describes the surface as it was first made. A further search with nothing added, on learned potentials and then in DFT, found a rearranged form, which is the start here. Its energy against the first, in eV a cell, is -1.61 in r²SCAN+rVV10, -1.81 in RPBE and -1.60 in rev-vdW-DF2. Back bonds broken: 3 Si–O. New ones: 3 Si–O. A real surface needn't have this form. For this impact it was repeated sideways, to 2 times the area. The cell is Si₅₈O₁₀₈F₁₂H₁₂, over 290 Å², and 10.7 Å thick. Here only 38 atoms count as its back, and the rest are free.", "known_errors": "This is one trajectory, and no yield or mean. The first collision changes smoothly with the aim and the energy, but what leaves and what damage stays can change wholly with a shift of a few tenths of an Å, as a real surface's vibrations would bring. The surface is undamaged, where one under a plasma is soon disordered. The electrons stay in their ground state, so an ion's neutralisation energy and any heating of the electrons are left out. Along the part of its path that lies no more than 1 Å outside the slab, Lindhard and Scharff's formula puts the projectile's loss to them at 0.2 eV (4% of its energy), which is only a rough guide for so slow an atom, and ignores the slab's gap, which should lessen it. The usual cells' sizes and frictions were tested with the learned potential NEP89 and a ZBL repulsion, on 780 impacts of Ar at 25 to 75 eV on 13 surfaces, against cells of about 800 to 1,500 atoms, which for the amorphous ones were wider but no deeper. The projectile's fate was the same in 97%, and the energy that it kept differed by a mean 0.4% of the impact's. Where either cell lost an atom off its top, both lost as many in about 70%. The counts of broken bonds differed by 28% of their mean. This sort of impact hasn't been checked against measurements.", "depths": "Depths count down from the host's top, which is the highest atom of its own elements in the slab at rest, outside any loose molecule, and are negative above that. Bonds are judged by distance.", "first_atoms_near_the_line_of_flight_in_r²SCAN": [{"atom": "F", "depth_Å": -0.84, "off_the_line_by_Å": 0.89, "bonded_to": "1 Si", "its_shortest_bond_Å": 1.57, "Bader_charge_e": -0.82}, {"atom": "Si", "depth_Å": 0.43, "off_the_line_by_Å": 0.1, "bonded_to": "3 O and 1 F", "its_shortest_bond_Å": 1.57, "Bader_charge_e": 3.24}, {"atom": "O", "depth_Å": 0.0, "off_the_line_by_Å": 1.64, "bonded_to": "2 Si", "its_shortest_bond_Å": 1.61, "Bader_charge_e": -1.61}, {"atom": "O", "depth_Å": 0.82, "off_the_line_by_Å": 1.48, "bonded_to": "2 Si", "its_shortest_bond_Å": 1.61, "Bader_charge_e": -1.61}], "outcome_in_r²SCAN": "The F stays, and once relaxed lies 1.9 Å above the host's top, bonded to 1 Si (1.58 Å). Nothing leaves within 236 fs. Once relaxed, atoms of the slab that have moved by over 1 Å: 1 Si (it began 0.4 Å beneath the host's top). The furthest move is 1.07 Å. Bonds between its remaining atoms that are broken: 1 Si–O. New ones: none.", "the_trajectory_in_r²SCAN": {"fs": 236, "steps": 95, "the_projectile's_greatest_depth_Å": -0.71, "its_closest_approaches_Å": {"F": 1.53, "O": 1.88, "Si": 1.49}, "greatest_kinetic_energy_of_one_of_the_slab's_atoms_eV": {"O": {"in_the_trajectory": 0.58, "from_a_head-on_collision_of_two_free_atoms": 4.96}, "Si": {"in_the_trajectory": 0.77, "from_a_head-on_collision_of_two_free_atoms": 4.81}, "F": {"in_the_trajectory": 2.56, "from_a_head-on_collision_of_two_free_atoms": 5.0}}, "where_the_energy_is_at_the_end_eV": {"the_motion_of_all_that_left": 0.0, "the_motion_of_all_that_stayed": 2.9, "potential_energy": 1.45, "taken_up_by_friction": 0.61, "lost_by_the_total's_error": 0.03}, "some_steps": {"columns": ["fs", "the projectile's depth, Å", "its kinetic energy, eV", "its nearest atom, Å", "the slab's kinetic energy, eV", "the potential energy, eV"], "rows": [[1.3, -3.55, 5.02, "F 2.85", 0.0, -0.03], [10.1, -2.92, 5.06, "F 2.26", 0.0, -0.07], [19.0, -2.3, 4.42, "F 1.71", 0.04, 0.53], [24.8, -1.95, 2.68, "F 1.53", 0.64, 1.69], [32.3, -1.66, 1.87, "F 1.77", 2.46, 0.63], [47.0, -1.26, 1.59, "Si 1.84", 2.39, 1.0], [71.3, -0.82, 0.11, "Si 1.90", 1.29, 3.59], [106.9, -0.77, 0.36, "Si 1.55", 2.45, 2.12], [145.9, -1.06, 0.17, "Si 1.87", 2.45, 2.23], [184.9, -1.16, 0.32, "Si 1.78", 2.26, 2.11], [223.9, -1.41, 0.06, "Si 1.74", 2.75, 1.64]]}}, "the_hardest_collision": {"about": "The step with the greatest force on the projectile, before anything had left. Its potential energy counts from the slab at rest and the projectile far away, and is a single point in each method on r²SCAN's structures.", "fs": 24.8, "depth_Å": -1.95, "nearest_atom": "F", "distance_Å": 1.53, "r²SCAN_force_eV_per_Å": 9.3, "the_projectile's_kinetic_energy_eV": 2.68, "potential_energy_eV": {"r²SCAN": 1.69, "r²SCAN+rVV10": 1.64, "PBEsol": 1.24, "RPBE": 1.78}, "the_methods'_spread": "0.54 eV, which is 11% of the impact's energy"}, "afterwards": {"about": "The slab was relaxed in r²SCAN to forces of 0.05 eV/Å, which can leave a few tenths of an eV of strain. The lasting energy is that of this slab over the untouched slab's and the free projectile's. The other methods' are single points on r²SCAN's structures.", "lasting_energy_eV (negative is downhill)": {"r²SCAN": -1.25, "r²SCAN+rVV10": -1.23, "PBEsol": -1.33, "RPBE": -1.28}, "methods_on_its_sign": "they agree", "starting_places_with_no_like_atom_within_1_Å": "1 Si", "net_moment_before_and_after_μB": [0.0, 1.0], "the_projectile's_place": "0.30 1.19 1.88", "the_furthest_moves_of_over_1_Å": ["Si from -0.09 -0.03 -0.43 to 0.08 0.54 0.46"]}, "starting_structure": {"about": "36 atoms at and beneath the first contact, relaxed in r²SCAN. All places are in Cartesian Å, with x and y from the aim, and z from the host's top. The line of flight crosses x = y = 0 at z = -0.43.", "cell": [[11.864, 12.041, 0.0], [-12.232, 12.041, 0.0], [0.0, 0.0, 24.7]], "r²SCAN_gap_on_these_k-points_eV": 6.52, "atoms": ["F 0.50 -0.74 0.84", "F -3.69 2.02 0.21", "O -1.56 0.50 0.00", "Si -0.09 -0.03 -0.43", "F 3.45 0.91 -0.51", "Si -2.84 1.12 -0.76", "O 0.88 1.19 -0.82", "O 2.52 3.25 -1.22", "O -3.81 -0.07 -1.27", "Si 2.33 1.65 -1.35", "F -3.66 -2.64 -1.39", "O -0.21 -1.11 -1.64", "O -2.27 1.99 -1.99", "O -3.66 4.17 -2.00", "Si -3.74 -1.34 -2.26", "Si 2.75 4.45 -2.29", "O 1.31 5.00 -2.78", "Si -2.58 3.32 -2.86", "O 2.48 1.29 -2.91", "Si -0.78 -1.40 -3.13", "O -1.18 4.07 -3.13", "O -5.10 -1.45 -3.13", "O -2.39 -1.25 -3.16", "O 4.81 0.17 -3.39", "O -0.34 -2.90 -3.55", "O 3.59 3.91 -3.60", "Si 0.00 5.01 -3.73", "Si 3.38 0.58 -4.04", "O -0.12 -0.36 -4.19", "O -3.24 2.88 -4.27", "O -4.75 0.74 -4.32", "Si -0.84 -4.14 -4.48", "O 2.50 -0.69 -4.56", "Si 1.06 -0.43 -5.29", "O 1.18 0.94 -6.14", "O 0.75 -1.59 -6.35"]}, "run_times": ["r²SCAN relaxation in VASP, 2 runs (190 atoms): 3,731 to 4,796 s each on 32 vCPUs (AMD EPYC, Intel Xeon).", "single points of a free atom or molecule in VASP, in several spin states (r²SCAN) (1 atoms): 80 s on 16 vCPUs (AMD EPYC).", "a leg of a r²SCAN trajectory in VASP, 5 runs (191 atoms): 1,029 to 7,609 s each on 32 vCPUs (AMD EPYC).", "single points in VASP (r²SCAN, r²SCAN+rVV10, PBEsol, RPBE), 3 runs (190 to 191 atoms): 1,324 to 2,027 s each on 32 vCPUs (AMD EPYC).", "single points of a free atom or molecule in VASP, in several spin states (r²SCAN, r²SCAN+rVV10, PBEsol, RPBE) (1 atoms): 267 s on 16 vCPUs (AMD EPYC).", "r²SCAN relaxation in VASP, after an impact (191 atoms): 13,060 s on 32 vCPUs (AMD EPYC).", "r²SCAN single point in VASP, with Bader's charges by critic2 (190 atoms): 680 s on 32 vCPUs (AMD EPYC)."]}